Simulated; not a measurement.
{"material": "P-62m TaN(10-10) on Pm-3m KMnF₃(111)", "family": "metals on semiconductors and insulators", "design": {"substrate": "KMnF3", "film": "TaN", "fit": 1}, "method": "One abrupt interface between two stoichiometric slabs in vacuum, at 0 K, with the film strained to the substrate. Indices are on the axes of each space group's standard setting. Each crystal was relaxed beforehand in r²SCAN+rVV10 in VASP. The learned potential PET-MAD ranked its faces and endings, and with D3 chose the arrangement, and but for magnetic metals and some other magnets set the film's thinning and inner displacements and each slab's far face, which DFT holds as they are. r²SCAN+rVV10 in our DFT code (PAW, 480 eV, dipole correction) relaxed up to 6 Å on each side of the interface, and the same atoms of each slab alone, for up to three pairs of endings. The values are those of the pair whose joined cell has the lowest energy in that DFT, once their unlike far faces are allowed for. The joined cells have the same atoms, and what one far face costs more than another is taken from single points of the same method, on slabs as wide as one repeat of the ending, which have those far faces, as the potential relaxed them, under the same top. Band edges are those of the unstrained bulk crystals in HSE06, plus any spin–orbit shift, lined up by the atoms' potentials in each slab's middle, and followed to the interface along any field there.", "check_against_measurements": {"summary": "The barriers were compared with published measurements on 249 pairs, whatever face was measured and with a pair's two barriers related by its measured gap, and were 0.45 eV off for electrons and 0.53 for holes (root mean square), with the largest misses on wide gaps. Their differences between two substrates under one metal beat predicting none, though for electrons only narrowly without the gaps of over 5 eV, but those between two metals on one substrate didn't: they were 0.44 eV off against 0.38, though 70% of those measured at 0.2 eV or more had the right sign. The works were compared with those of 62 pairs, mostly from liquid drops on ceramics or glass and then raised by 28% (the median by which the solid metals' calculated surface energies exceed their liquids' measured surface tensions), and were 0.76 J/m² too high on average, most of all on nitrides, SiC and diamond, and their differences were worse than predicting none (1.04 against 0.54 J/m²). The dipole is unchecked. Where two metals' barriers were calculated to differ by 0.65 eV or more, the measured difference was typically a third of that, so a ranking of metals is the calculation's, and may not hold in real contacts. The 25 electron barriers that were calculated at 0.6 eV or less, with 1.5 eV or more for holes, were 0.5 eV too low on average. About a fifth of the library was added after this comparison: most of its magnets, ordered alloys and semimetals, every crystal of over 24 atoms, and those with Pr, Nd or a noble gas. Eleven electron barriers with those metals, seven of them Cr's, were then 0.77 eV off, or 0.43 without Cr on BN, which was 2.2 eV too low. Three more were stopped unfinished.", "properties": {"electron barrier": {"bar": "missed, with an error in a change of substrate of 0.63 eV, against a bar of 0.40 and 1.31 for predicting no change", "least_change_taken_as_resolved": "0.65 eV"}, "hole barrier": {"bar": "missed, with an error in a change of substrate of 0.80 eV, against a bar of 0.40 and 1.71 for predicting no change", "least_change_taken_as_resolved": "0.8 eV"}}, "failed": {"a barrier's change between two metals on one substrate": "an error of 0.44 eV, against a bar of 0.40 and 0.38 for predicting no change", "work of separation": "an error in a change of 1.04 J/m², against a bar of 0.45 and 0.54 for predicting no change"}}, "known_limit": "Against measurements of liquid metals on crystals with a gap, this method's works of separation did worse than predicting no change. They are those of ideal, clean faces, and can be many times the measured ones, above all on diamond, SiC and nitrides. Our DFT code often warns that a k-mesh, which is shifted off Γ, lacks the crystal's symmetry. For 107 bulk crystals with that warning, the HSE06 gaps were within 0.1 eV of VASP's. Its effect on the slabs is untested.", "warnings": ["HSE06 can miss a magnet's gap by over 1 eV. It makes those of iron(III)'s and chromium(III)'s oxides too wide, and those of manganese(II)'s compounds too narrow.", "Nothing tests how far the two crystals would react in time, or whether this interface could be grown. Other faces, endings or oxygen contents can give very different values."], "caution": "Some of these results are doubtful; see the notes after them.", "substrate": {"formula": "KMnF3", "space_group": "Pm-3m", "lattice_lengths_A": [4.153, 4.153, 4.153], "face": "(111)", "cells_in_the_ending": 2, "outer_planes_before_relaxing": "F₂, Mn₂ at 1.2 Å, K₂F₆ at 2.4 Å", "on_the_relaxed_bare_face": "each element's outermost atom lies at a depth of 0.0 Å for F, 0.9 Å for Mn and 2.0 Å for K", "space_group_note": "The group is that without the spins. The cell was relaxed in a magnetic order of lower symmetry.", "hse06_gap_eV": 5.08, "r2scan_rvv10_gap_without_spin_orbit_coupling_eV": 3.21, "spin_orbit_coupling_included": false, "bare_ionisation_energy_eV": 6.94, "bare_electron_affinity_eV": 1.86}, "film": {"formula": "TaN", "space_group": "P-62m", "lattice_lengths_A": [5.193, 5.193, 2.905], "face": "(10-10)", "cells_in_the_ending": 1, "outer_planes_before_relaxing": "TaN, TaN at 1.4 Å, TaN at 3.0 Å", "on_the_relaxed_bare_face": "each element's outermost atom lies at a depth of 0.0 Å for Ta and 0.1 Å for N", "note": "The lattice lengths are the unstrained crystal's, and the bare levels the strained film's.", "bare_work_function_eV": 4.55}, "fit": "4 cells of TaN(10-10) on 2 of KMnF₃(111), with [1-213] along [1-10], in 59.7 Å² and 152 atoms; the film is strained by +1.1% and −2.1% in the plane and +0.7% along its normal", "values": {"electron_barrier_eV": 2.26, "hole_barrier_eV": 2.81, "work_of_separation_J_per_m2": 1.93, "shortest_distance_across_A": 2.16, "interface_dipole_eV": 0.43}, "standard_errors": {}, "definitions": {"electron_barrier_eV": "The substrate's conduction edge less the Fermi level.", "hole_barrier_eV": "The Fermi level less the substrate's valence edge.", "work_of_separation_J_per_m2": "The energy to part the interface into two relaxed slabs, with the film still strained.", "shortest_distance_across_A": "The shortest distance between an atom of the substrate and one of the film.", "interface_dipole_eV": "How far joining raises the film's levels against the substrate's, from where a common vacuum level puts them."}, "search": ["the learned potential PET-MAD, with D3's dispersion, relaxed 96 placings of 6 pairs of endings, and has a work of separation of 2.33 J/m² for this one", "KMnF₃(111) is made neutral by a partly filled outer plane, and ends, before relaxing and in 2 cells of its face, in F₂, Mn₂ at 1.2 Å, K₂F₆ at 2.4 Å", "TaN ends, before relaxing and in one cell of its face, in TaN, TaN at 1.4 Å, TaN at 3.0 Å", "the potential has no spin, and was given Zn in place of Mn"], "other_endings": ["in the same DFT with TaN ending in TaN, TaN at 1.8 Å, which ranks 0.11 J/m² behind: electron barrier 2.34 eV, hole barrier 2.74 eV, dipole +0.43 eV and work of separation 2.12 J/m², with a bare work function of 4.63 eV for TaN and N–Mn nearest across (its joined cell's furthest atom, of F, moved 1.86 Å; less sure, for a rearranged joined cell, the start of a reaction or of mixing and an unsettled relaxation)", "in the same DFT with TaN ending in TaN, TaN at 1.6 Å, TaN at 2.9 Å, which ranks 0.52 J/m² behind: electron barrier 2.71 eV, hole barrier 2.37 eV, dipole −0.80 eV and work of separation 1.89 J/m², with a bare work function of 3.77 eV for TaN and Ta–F nearest across (its joined cell's furthest atom, of F, moved 1.84 Å; less sure, for a rearranged joined cell, the start of a reaction or of mixing and an unsettled relaxation)"], "bonding": "shortest distance across 2.16 Å (Ta–F, the film's atom first); contacts within 1.17 times their covalent radii and 0.7 Å of both atoms' shortest: Ta–F 6.7 per nm² at 2.16–2.17 Å", "magnetism": ["bulk KMnF₃ is antiferromagnetic, with 4.6 µB on Mn, which came lowest from 4 collinear starts in VASP's r²SCAN before it was relaxed, by 16 meV for each magnetic atom; longer and non-collinear orders weren't tried, and the real crystal's may differ", "in our DFT code's spheres, which differ from VASP's, its magnetic atoms nearest the interface have 3.9 µB on Mn, against 3.8 µB on Mn at the bare face; inside the slab they have 4.1 to 4.2 µB on Mn", "KMnF₃'s cells are counted as magnetic ones, and its slab's moments needn't cancel", "with spins started as in the bulk, the joined cell has 2.2 µB, and its parts 0.0"], "moments_of_the_structures_atoms_bohr_magnetons": [0.07, 0.07, 0.0, 0.07, 0.07, 0.0, 3.87, 3.87, 0.0, -0.0, -0.0, 0.02, 0.0, -0.0, -0.0, 0.02, -4.06, -4.06, 0.0, 0.0, -0.0, 0.0, 0.0, 0.0, -0.0, 0.0, 4.09, 4.09, 0.0, -0.0, -0.0, -0.0, 0.0, -0.0, -0.0, -0.0, -4.17, -4.17, -0.0, 0.0, -0.0, 0.0, -0.0, 0.0, 0.0, 0.0, 4.17, 4.17, -0.0, 0.0, 0.0, 0.0, -0.0, 0.0, 0.0, 0.0, -4.16, -4.16, -0.0, -0.0, -0.0, -0.0, -0.0, -0.0, -0.0, -0.0, 4.16, 4.16, -0.0, -0.02, -0.01, -0.02, -0.0, -0.02, -0.01, -0.02, -3.9, -3.9, -0.01, -0.01, 0.09, -0.02, 0.01, -0.01, -0.0, -0.0, -0.0, 0.0, -0.0, -0.0, -0.0, 0.0, -0.0, -0.0, 0.0, -0.0, -0.01, 0.03, 0.09, -0.02, 0.01, -0.01, -0.0, -0.0, -0.0, 0.0, -0.0, -0.0, -0.0, 0.0, -0.01, -0.0, 0.0, -0.0, -0.01, 0.03, 0.09, -0.02, 0.01, -0.01, -0.0, -0.0, -0.0, 0.0, -0.0, -0.0, -0.0, 0.0, -0.0, -0.0, 0.0, -0.0, -0.01, 0.03, 0.09, -0.02, 0.01, -0.01, -0.0, -0.0, -0.0, 0.0, -0.0, -0.0, -0.0, 0.0, -0.01, 0.0, 0.0, -0.0, -0.01, 0.03], "structure": {"cell_A": [[-2.937, 5.086, 0.0], [-8.81, -5.086, 0.0], [0.0, 0.0, 44.8]], "symbols": "F F K F F K Mn Mn K F F F K F F F Mn Mn F F F K F F F K Mn Mn K F F F K F F F Mn Mn F F F K F F F K Mn Mn K F F F K F F F Mn Mn F F F K F F F K Mn Mn K F F F K F F F Mn Mn F F Ta N Ta N N Ta Ta N Ta N N Ta Ta N Ta N N Ta Ta N Ta N N Ta Ta N Ta N N Ta Ta N Ta N N Ta Ta N Ta N N Ta Ta N Ta N N Ta Ta N Ta N N Ta Ta N Ta N N Ta Ta N Ta N N Ta Ta N Ta N N Ta", "substrate_atoms": 80, "positions_from_the_learned_potential_A": [[-7.22, -2.5, 6.74], [-8.71, 0.09, 6.73], [-3.02, 5.03, 6.64], [-4.27, 2.59, 6.73], [-2.84, 0.08, 6.73], [-5.96, -0.06, 6.64], [-8.91, 1.63, 7.82], [-3.04, 1.63, 7.82], [-5.8, 3.43, 8.79], [-7.21, 0.99, 8.82], [-5.69, -1.65, 8.82], [-10.23, 0.87, 9.08], [-8.73, -1.65, 8.79], [-1.34, 0.99, 8.82], [-2.75, 3.43, 8.82], [-4.36, 0.87, 9.08], [-11.74, 0.0, 10.05], [-5.87, 0.0, 10.05], [-4.44, -0.87, 11.22], [-5.91, 1.67, 11.22], [-1.5, -0.86, 11.08], [-8.77, 1.72, 11.24], [-10.32, -0.87, 11.22], [-8.85, -3.42, 11.22], [-7.37, -0.87, 11.08], [-2.9, 1.72, 11.24], [-5.87, 3.39, 12.27], [-8.81, -1.7, 12.27], [-2.94, 5.09, 13.47], [-4.4, 2.54, 13.47], [-2.94, -0.0, 13.47], [-7.34, 2.54, 13.47], [-5.87, 0.0, 13.47], [-7.34, -2.54, 13.47], [-8.81, 0.0, 13.47], [-1.47, 2.54, 13.47], [-8.81, 1.7, 14.67], [-2.94, 1.7, 14.67], [-1.47, 0.85, 15.86], [-2.94, 3.39, 15.86], [-10.28, 0.85, 15.86], [-5.87, 3.39, 15.86], [-7.34, 0.85, 15.86], [-5.87, -1.7, 15.86], [-4.4, 0.85, 15.86], [-8.81, -1.7, 15.86], [-2.94, 5.09, 17.06], [-5.87, 0.0, 17.06], [-8.81, 1.7, 18.26], [-10.28, -0.85, 18.26], [-8.81, -3.39, 18.26], [-4.4, 4.24, 18.26], [-2.94, 1.7, 18.26], [-4.4, -0.85, 18.26], [-5.87, 1.7, 18.26], [-7.34, -0.85, 18.26], [-5.87, 3.39, 19.36], [-8.81, -1.7, 19.36], [-7.33, -2.53, 20.53], [-8.81, -0.02, 20.56], [-4.41, -2.54, 20.53], [-2.93, 5.07, 20.45], [-4.39, 2.55, 20.54], [-2.94, -0.02, 20.56], [-1.48, 2.55, 20.53], [-5.87, -0.01, 20.44], [-8.81, 1.68, 21.68], [-2.93, 1.68, 21.67], [-5.87, 3.31, 22.69], [-7.26, 0.86, 22.73], [-5.86, -1.68, 22.81], [-7.41, -4.22, 22.74], [-8.81, -1.78, 22.69], [-1.39, 0.86, 22.73], [-2.93, 3.4, 22.81], [-4.47, 0.87, 22.74], [-2.94, 5.04, 23.86], [-5.87, -0.04, 23.86], [-2.93, -0.05, 24.74], [-8.81, -0.05, 24.74], [-5.87, 0.46, 38.16], [-5.87, 2.34, 38.0], [-7.34, -2.13, 36.65], [-5.87, -0.49, 36.41], [-5.87, 2.03, 35.33], [-7.34, 0.47, 35.09], [-5.87, -2.09, 33.57], [-5.87, -0.09, 33.59], [-7.34, 0.45, 32.07], [-5.87, 2.01, 31.79], [-5.87, -0.53, 30.83], [-4.4, -2.09, 30.55], [-5.87, 0.44, 29.04], [-5.87, 2.46, 29.03], [-7.34, -2.06, 27.53], [-5.87, -0.47, 27.21], [-5.87, 2.07, 26.27], [-7.33, 0.6, 26.13], [-8.8, 0.46, 38.16], [-5.87, -2.75, 38.0], [-10.28, -2.13, 36.65], [-8.81, -0.49, 36.41], [-5.87, -3.06, 35.33], [-10.28, 0.47, 35.09], [-8.81, -2.09, 33.57], [-8.81, -0.09, 33.59], [-10.28, 0.45, 32.07], [-5.87, -3.08, 31.79], [-8.81, -0.54, 30.83], [-7.34, -2.09, 30.55], [-8.81, 0.44, 29.05], [-5.87, -2.62, 29.03], [-10.28, -2.06, 27.52], [-8.81, -0.49, 27.25], [-5.87, -2.99, 26.24], [-10.28, 0.61, 26.13], [-8.8, -4.63, 38.16], [-8.81, -2.75, 38.0], [-4.4, 2.96, 36.65], [-2.93, 4.6, 36.41], [-8.81, -3.06, 35.33], [-1.47, 0.47, 35.09], [-2.94, 2.99, 33.57], [-2.94, 5.0, 33.59], [-1.47, 0.45, 32.07], [-8.81, -3.08, 31.79], [-2.94, 4.55, 30.83], [-10.28, -2.09, 30.55], [-8.81, -4.64, 29.04], [-8.81, -2.63, 29.03], [-4.4, 3.03, 27.53], [-2.93, 4.62, 27.21], [-8.81, -3.02, 26.27], [-1.46, 0.6, 26.13], [-2.93, 0.46, 38.16], [-2.94, 2.34, 38.0], [-4.4, -2.13, 36.65], [-2.93, -0.49, 36.41], [-2.93, 2.03, 35.33], [-4.4, 0.47, 35.09], [-5.87, 2.99, 33.57], [-2.94, -0.09, 33.59], [-4.41, 0.45, 32.07], [-2.94, 2.01, 31.79], [-2.94, -0.54, 30.83], [-4.41, 3.0, 30.55], [-2.94, 0.44, 29.05], [-2.94, 2.46, 29.03], [-4.41, -2.06, 27.52], [-2.94, -0.49, 27.25], [-2.93, 2.1, 26.24], [-4.41, 0.61, 26.13]], "relaxed_positions_A": [[-7.22, -2.5, 6.74], [-8.71, 0.09, 6.73], [-3.02, 5.03, 6.64], [-4.27, 2.59, 6.73], [-2.84, 0.08, 6.73], [-5.96, -0.06, 6.64], [-8.91, 1.63, 7.82], [-3.04, 1.63, 7.82], [-5.8, 3.43, 8.79], [-7.21, 0.99, 8.82], [-5.69, -1.65, 8.82], [-10.23, 0.87, 9.08], [-8.73, -1.65, 8.79], [-1.34, 0.99, 8.82], [-2.75, 3.43, 8.82], [-4.36, 0.87, 9.08], [-11.74, 0.0, 10.05], [-5.87, 0.0, 10.05], [-4.44, -0.87, 11.22], [-5.91, 1.67, 11.22], [-1.5, -0.86, 11.08], [-8.77, 1.72, 11.24], [-10.32, -0.87, 11.22], [-8.85, -3.42, 11.22], [-7.37, -0.87, 11.08], [-2.9, 1.72, 11.24], [-5.87, 3.39, 12.27], [-8.81, -1.7, 12.27], [-2.94, 5.09, 13.47], [-4.4, 2.54, 13.47], [-2.94, 0.0, 13.47], [-7.34, 2.54, 13.47], [-5.87, 0.0, 13.47], [-7.34, -2.54, 13.47], [-8.81, 0.0, 13.47], [-1.47, 2.54, 13.47], [-8.81, 1.7, 14.67], [-2.94, 1.7, 14.67], [-1.47, 0.85, 15.86], [-2.94, 3.39, 15.86], [-10.28, 0.85, 15.86], [-5.87, 3.39, 15.86], [-7.34, 0.85, 15.86], [-5.87, -1.7, 15.86], [-4.4, 0.85, 15.86], [-8.81, -1.7, 15.86], [-2.94, 5.09, 17.06], [-5.87, 0.0, 17.06], [-8.81, 1.7, 18.26], [-10.28, -0.85, 18.26], [-8.81, -3.39, 18.26], [-4.4, 4.24, 18.26], [-2.94, 1.7, 18.26], [-4.4, -0.85, 18.26], [-5.87, 1.7, 18.26], [-7.34, -0.85, 18.26], [-5.87, 3.38, 19.48], [-8.81, -1.7, 19.48], [-7.32, -2.47, 20.75], [-8.84, 0.08, 20.53], [-4.4, -2.51, 20.74], [-2.93, 5.04, 20.55], [-4.38, 2.62, 20.75], [-2.97, 0.08, 20.52], [-1.46, 2.57, 20.74], [-5.87, -0.05, 20.55], [-8.81, 1.61, 21.91], [-2.93, 1.61, 21.91], [-5.88, 3.32, 23.04], [-7.27, 0.51, 22.81], [-5.81, -1.92, 23.28], [-7.46, -4.48, 22.83], [-8.81, -1.76, 23.04], [-1.4, 0.5, 22.82], [-2.87, 3.16, 23.28], [-4.52, 0.6, 22.83], [-2.94, 4.96, 24.15], [-5.88, -0.12, 24.14], [-2.95, 0.16, 25.13], [-8.82, 0.16, 25.13], [-5.87, 0.67, 38.58], [-5.87, 2.55, 38.43], [-7.34, -1.91, 37.07], [-5.87, -0.27, 36.84], [-5.87, 2.24, 35.76], [-7.34, 0.68, 35.52], [-5.87, -1.88, 34.0], [-5.87, 0.12, 34.02], [-7.34, 0.67, 32.5], [-5.88, 2.22, 32.22], [-5.88, -0.32, 31.26], [-4.41, -1.87, 30.99], [-5.87, 0.67, 29.48], [-5.88, 2.68, 29.49], [-7.34, -1.85, 28.0], [-5.87, -0.31, 27.68], [-5.87, 2.25, 26.74], [-7.31, 0.77, 26.56], [-8.81, 0.67, 38.58], [-5.87, -2.54, 38.43], [-10.28, -1.91, 37.07], [-8.81, -0.27, 36.84], [-5.87, -2.84, 35.76], [-10.28, 0.68, 35.52], [-8.81, -1.88, 34.0], [-8.81, 0.12, 34.02], [-10.28, 0.67, 32.5], [-5.88, -2.87, 32.22], [-8.81, -0.32, 31.26], [-7.34, -1.87, 30.99], [-8.81, 0.66, 29.47], [-5.88, -2.4, 29.49], [-10.29, -1.86, 28.0], [-8.81, -0.32, 27.69], [-5.87, -2.82, 26.72], [-10.31, 0.77, 26.56], [-8.81, -4.41, 38.58], [-8.81, -2.54, 38.43], [-4.4, 3.17, 37.07], [-2.94, 4.82, 36.84], [-8.81, -2.84, 35.76], [-1.47, 0.68, 35.52], [-2.94, 3.21, 34.0], [-2.94, 5.21, 34.02], [-1.47, 0.67, 32.5], [-8.81, -2.87, 32.22], [-2.94, 4.77, 31.26], [-10.28, -1.87, 30.99], [-8.81, -4.42, 29.48], [-8.81, -2.4, 29.49], [-4.4, 3.23, 28.0], [-2.94, 4.78, 27.68], [-8.81, -2.84, 26.74], [-1.44, 0.77, 26.56], [-2.93, 0.67, 38.58], [-2.94, 2.55, 38.43], [-4.4, -1.91, 37.07], [-2.94, -0.27, 36.84], [-2.94, 2.24, 35.76], [-4.4, 0.68, 35.52], [-5.87, 3.21, 34.0], [-2.94, 0.12, 34.02], [-4.41, 0.67, 32.5], [-2.94, 2.22, 32.22], [-2.94, -0.32, 31.26], [-4.41, 3.21, 30.99], [-2.94, 0.66, 29.47], [-2.94, 2.69, 29.49], [-4.41, -1.86, 28.0], [-2.94, -0.32, 27.7], [-2.94, 2.26, 26.72], [-4.44, 0.77, 26.56]], "largest_force_eV_per_A": 0.033}, "notes_on_the_results": {"warnings": ["KMnF₃'s bare levels, and so the dipole, are those of its partly filled plane, and may be far from a real surface's. So may the line-up, where the crystals hardly bond.", "The joined cell has rearranged, moving an atom of F in KMnF₃ by 1.8 Å, and another search could end elsewhere.", "The crystals have begun to react or mix, and the values include that. These atoms have lost at least half of their shortest bonds to their own crystal, and are bonded to the other: 2 F of KMnF₃ (from Mn to Ta).", "The comparison with measurements ranked the pairs of endings by their works of separation less the learned potential's costs of cutting their faces, and wasn't repeated with this ranking."]}, "run_times": ["structure search with the learned potential PET-MAD and D3 (152 atoms): 610 s on 16 vCPUs (AMD EPYC).", "r²SCAN+rVV10 potentials and edges of a bulk crystal in our DFT code (10 atoms): 7 s on 16 vCPUs (AMD EPYC).", "HSE06 band edges of a bulk crystal in our DFT code (10 atoms): 36 s on 16 vCPUs (Intel Xeon).", "r²SCAN+rVV10 relaxation of a slab in our DFT code, 13 runs (72 to 152 atoms): 81 to 4,427 s each on 16 vCPUs (AMD EPYC, Intel Xeon).", "r²SCAN+rVV10 single point of a slab in our DFT code, 3 runs (152 atoms): 558 to 1,157 s each on 60 vCPUs (AMD EPYC, Intel Xeon).", "r²SCAN+rVV10 single point of a slab in our DFT code, 4 runs (72 to 80 atoms): 101 to 332 s each on 16 vCPUs (Intel Xeon).", "r²SCAN+rVV10 single points of two or three slabs that differ in their far faces, for the ranking, in our DFT code, 2 runs (18 to 24 atoms): 106 to 119 s each on 16 vCPUs (Intel Xeon).", "HSE06 band edges of KMnF₃, at listed points and over the zone, in our DFT code (10 atoms): 17 s on 16 vCPUs (AMD EPYC)."]}